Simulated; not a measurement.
{"formula": "TlLaW2O8", "space_group": "C2/m", "property": "band gap", "method": {"name": "HSE06, without phonons or spin–orbit coupling, but for the values that name the coupling", "program": "dft"}, "notes": ["The change that spin–orbit coupling makes to the gap is from HSE06 made self-consistent with it.", "Coordinates of k are in the reciprocal axes of the conventional cell."], "structure": {"cell": {"a": 10.297, "b": 11.002, "c": 7.673, "beta": 125.9}, "sites": [["Tl", "4i", 0.1867, 0, 0.5295], ["La", "4g", 0, 0.1968, 0], ["W", "4h", 0, 0.3365, 0.5], ["W", "4i", 0.3032, 0, 0.0664], ["O", "4i", 0.0834, 0, 0.91], ["O", "4i", 0.4825, 0, 0.6534], ["O", "8j", 0.0449, 0.2396, 0.3575], ["O", "8j", 0.1657, 0.3745, 0.0514], ["O", "8j", 0.2155, 0.3754, 0.7311]], "relaxed_in": "r²SCAN", "starting_structure": "a guess, made by putting other elements into another crystal's structure, and relaxing or resizing it with learned potentials"}, "values": {"band_gap_eV": 4.03, "gap_type": "indirect", "valence_top_at": "zone-boundary point k = (0, 0, 0.5)", "conduction_bottom_at": "zone-boundary point k = (0, 1, 0)", "least_direct_gap_eV": 4.07, "least_direct_gap_at": "zone-boundary point k = (0, 0, 0.5)", "band_gap_with_spin_orbit_eV": 3.96, "least_direct_gap_with_spin_orbit_eV": 4.0}, "ground_state": {"method": "r²SCAN", "program": "dft", "energy_above_hull_meV_per_atom": 0, "band_gap_eV": 3.31, "band_gap_with_spin_orbit_eV": 3.23, "magnetic_order": "none"}, "notes_on_the_results": {"on_the_method": {"known_error": "In our tests on 35 oxides of early transition metals to which it gave over 4 eV, HSE06's gap was always wider than the measured one, mostly an edge of absorption, by 1.0 eV on average."}}, "run_times": {"this_property": ["HSE06 single point with band energies, 2 runs (24 atoms): 15 s (12 k-points, bands at 2 k-points) and 37 s (16 k-points, bands at 4 k-points) on 16 vCPUs (Intel Xeon).", "HSE06+SOC single point with band energies (24 atoms, 12 k-points, bands at 2 k-points): 1.9 min on 32 vCPUs (Intel Xeon).", "Together these used 76 vCPU-minutes."]}}